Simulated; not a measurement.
{"series": "Wet etching by NH₂O⁻, with 3 further water molecules: Ge(GeH₃)–GeH₃, with H or OH on the centre", "what_changes": "the number of OH groups on the centre", "about": "These values are gathered from the members' own records, and the series may have further members that aren't given here. A pair of members is compared in the methods that have both. The methods disagree on it if two put it in opposite orders, each by more than any stated margin, and it's otherwise too close to tell if one is within that margin. Signs are counted likewise. A percentage is null where the mean size is within the margin. Agreement between methods doesn't show that they're right.", "quantities": [{"quantity": "the free-energy barrier at 25 °C, in kJ/mol, as the largest rise from the separate reactants, their complex or an intermediate", "methods_and_checks": ["Each cluster is a free molecule, whose name gives the bond that breaks after a dash, or as atoms 1 and 2 of its SMILES, and one step's rate isn't a film's etch rate. The functionals' values are def2-TZVPD single points by PySCF 2.15.1, in SMD water unless another continuum is named, on B3LYP-D4's structures, which a learned potential proposed, and with B3LYP-D4's vibrations. Any CCSD(T) is Psi4 1.11's DLPNO, with MP2's correction to the basis limit and ωB97M-V's solvation. The separate reactants are the cluster alone, and the etchant with its waters, each at 1 mol/L but for water, which is pure. Every method's barrier is along the path whose top is the lowest found by ωB97M-V, though it may start from a minimum beside that path, and every method's highest free energy is on that same path, which needn't be the lowest by the other methods. These calculations missed their check against measurements. ωB97M-V's barriers are 13 kJ/mol (17%) off on average for molecules in water, and order 49 of 53 clearly different pairs rightly, but its differences are about as far off as the measured ones are large. Against films' etch rates it's 27 kJ/mol (30%) off for Si, Ge and their compounds, and 44 (54%) too low for metals' oxides. It orders only 24 of 35 clear pairs of films rightly, and wrongly makes nitride faster than silica in dilute HF, and Ge slower than Si in H₂O₂."], "members": [{"member": "GeH₂(GeH₃)–GeH₃", "note": "Direct.", "ωB97M-V": 124.7, "PBE0-D3(BJ)": 128.2, "r²SCAN-D4": 117.4, "LC-ωPBE-D3(BJ)": 136.0, "ωB97M-V in C-PCM": 124.0}, {"member": "GeH(GeH₃)(OH)–GeH₃", "note": "Associative. Its record lists a doubt.", "ωB97M-V": 81.0, "PBE0-D3(BJ)": 79.7, "r²SCAN-D4": 74.8, "LC-ωPBE-D3(BJ)": 90.5, "ωB97M-V in C-PCM": 71.3}, {"member": "Ge(GeH₃)(OH)₂–GeH₃", "note": "Associative.", "ωB97M-V": 78.0, "PBE0-D3(BJ)": 76.7, "r²SCAN-D4": 66.3, "LC-ωPBE-D3(BJ)": 87.7, "ωB97M-V in C-PCM": 67.4}], "agreement": {"margin": 4.0, "all methods": {"on_each_member's_sign": {"agree": 3, "disagree": 0}, "on_each_pair's_order": {"agree": 2, "disagree": 0, "too_close_to_tell": 1}}, "PBE0-D3(BJ) against ωB97M-V": {"on_each_member's_sign": {"agree": 3, "disagree": 0}, "on_each_pair's_order": {"agree": 2, "disagree": 0, "too_close_to_tell": 1}, "mean_difference": 0.3, "mean_absolute_difference_as_percent_of_the_mean_size": 2.2, "mean_absolute_difference_in_changes_between_members_as_percent_of_their_mean_size": 10.3}, "r²SCAN-D4 against ωB97M-V": {"on_each_member's_sign": {"agree": 3, "disagree": 0}, "on_each_pair's_order": {"agree": 2, "disagree": 0, "too_close_to_tell": 1}, "mean_difference": -8.4, "mean_absolute_difference_as_percent_of_the_mean_size": 8.9, "mean_absolute_difference_in_changes_between_members_as_percent_of_their_mean_size": 11.8}, "LC-ωPBE-D3(BJ) against ωB97M-V": {"on_each_member's_sign": {"agree": 3, "disagree": 0}, "on_each_pair's_order": {"agree": 2, "disagree": 0, "too_close_to_tell": 1}, "mean_difference": 10.2, "mean_absolute_difference_as_percent_of_the_mean_size": 10.8, "mean_absolute_difference_in_changes_between_members_as_percent_of_their_mean_size": 3.9}, "ωB97M-V in C-PCM against ωB97M-V": {"on_each_member's_sign": {"agree": 3, "disagree": 0}, "on_each_pair's_order": {"agree": 2, "disagree": 0, "too_close_to_tell": 1}, "mean_difference": -7.0, "mean_absolute_difference_as_percent_of_the_mean_size": 7.4, "mean_absolute_difference_in_changes_between_members_as_percent_of_their_mean_size": 21.2}}}, {"quantity": "the path's highest free energy above the separate reactants at 25 °C, in kJ/mol", "methods_and_checks": ["Each cluster is a free molecule, whose name gives the bond that breaks after a dash, or as atoms 1 and 2 of its SMILES, and one step's rate isn't a film's etch rate. The functionals' values are def2-TZVPD single points by PySCF 2.15.1, in SMD water unless another continuum is named, on B3LYP-D4's structures, which a learned potential proposed, and with B3LYP-D4's vibrations. Any CCSD(T) is Psi4 1.11's DLPNO, with MP2's correction to the basis limit and ωB97M-V's solvation. The separate reactants are the cluster alone, and the etchant with its waters, each at 1 mol/L but for water, which is pure. Every method's barrier is along the path whose top is the lowest found by ωB97M-V, though it may start from a minimum beside that path, and every method's highest free energy is on that same path, which needn't be the lowest by the other methods. These calculations missed their check against measurements. ωB97M-V's barriers are 13 kJ/mol (17%) off on average for molecules in water, and order 49 of 53 clearly different pairs rightly, but its differences are about as far off as the measured ones are large. Against films' etch rates it's 27 kJ/mol (30%) off for Si, Ge and their compounds, and 44 (54%) too low for metals' oxides. It orders only 24 of 35 clear pairs of films rightly, and wrongly makes nitride faster than silica in dilute HF, and Ge slower than Si in H₂O₂."], "members": [{"member": "GeH₂(GeH₃)–GeH₃", "ωB97M-V": 124.7, "PBE0-D3(BJ)": 128.2, "r²SCAN-D4": 117.4, "LC-ωPBE-D3(BJ)": 136.0, "ωB97M-V in C-PCM": 124.0}, {"member": "GeH(GeH₃)(OH)–GeH₃", "ωB97M-V": 81.0, "PBE0-D3(BJ)": 79.7, "r²SCAN-D4": 74.8, "LC-ωPBE-D3(BJ)": 90.5, "ωB97M-V in C-PCM": 71.3}, {"member": "Ge(GeH₃)(OH)₂–GeH₃", "ωB97M-V": 78.0, "PBE0-D3(BJ)": 75.5, "r²SCAN-D4": 62.6, "LC-ωPBE-D3(BJ)": 87.7, "ωB97M-V in C-PCM": 61.8}], "agreement": {"margin": 4.0, "all methods": {"on_each_member's_sign": {"agree": 3, "disagree": 0}, "on_each_pair's_order": {"agree": 2, "disagree": 0, "too_close_to_tell": 1}}, "PBE0-D3(BJ) against ωB97M-V": {"on_each_member's_sign": {"agree": 3, "disagree": 0}, "on_each_pair's_order": {"agree": 2, "disagree": 0, "too_close_to_tell": 1}, "mean_difference": -0.1, "mean_absolute_difference_as_percent_of_the_mean_size": 2.6, "mean_absolute_difference_in_changes_between_members_as_percent_of_their_mean_size": 12.8}, "r²SCAN-D4 against ωB97M-V": {"on_each_member's_sign": {"agree": 3, "disagree": 0}, "on_each_pair's_order": {"agree": 2, "disagree": 0, "too_close_to_tell": 1}, "mean_difference": -9.63, "mean_absolute_difference_as_percent_of_the_mean_size": 10.2, "mean_absolute_difference_in_changes_between_members_as_percent_of_their_mean_size": 19.7}, "LC-ωPBE-D3(BJ) against ωB97M-V": {"on_each_member's_sign": {"agree": 3, "disagree": 0}, "on_each_pair's_order": {"agree": 2, "disagree": 0, "too_close_to_tell": 1}, "mean_difference": 10.2, "mean_absolute_difference_as_percent_of_the_mean_size": 10.8, "mean_absolute_difference_in_changes_between_members_as_percent_of_their_mean_size": 3.9}, "ωB97M-V in C-PCM against ωB97M-V": {"on_each_member's_sign": {"agree": 3, "disagree": 0}, "on_each_pair's_order": {"agree": 2, "disagree": 0, "too_close_to_tell": 1}, "mean_difference": -8.87, "mean_absolute_difference_as_percent_of_the_mean_size": 9.4, "mean_absolute_difference_in_changes_between_members_as_percent_of_their_mean_size": 33.2}}}]}